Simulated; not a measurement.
{"formula": "SrSO3", "space_group": "Pnma", "property": "elastic stiffness", "method": {"name": "r²SCAN, from the stresses under strains of about 1% with the atoms relaxed, at 0 K", "program": "our DFT code", "known_error": "In our tests of r²SCAN on semiconductors and insulators without moments, the bulk modulus was typically 6% from the measured one (167 crystals), and the shear modulus 4%, mostly too high (57)."}, "notes": ["The constants are the independent ones, in Voigt's notation, with x along a and y in the plane of a and b.", "The first three moduli are a polycrystal's, as Hill's means of Reuss's and Voigt's bounds, and they give the sound speeds and the Debye temperature. The hydrostatic bulk modulus is a single crystal's, in the limit of zero pressure. The minimum conductivity is Cahill's estimate of what vibrations alone would carry in the same solid fully disordered, at high temperature, and isn't the crystal's.", "An elastically stable crystal can still have unstable vibrations.", "The remaining notes are on the crystal's structure and ground state.", "The gap in r²SCAN is typically 20 to 30% too narrow, by our tests."], "caution": "The crystal's structure or ground state is in some doubt; see the notes after the results.", "values": {"bulk_modulus_GPa": 62.5, "shear_modulus_GPa": 35.4, "young_modulus_GPa": 89.4, "poisson_ratio": 0.26, "elastically_stable": true, "elastic_constants_GPa": {"C11": 102, "C12": 28.0, "C13": 28.8, "C22": 128, "C23": 47.6, "C33": 132, "C44": 41.4, "C55": 30.7, "C66": 24.4}, "density_g_per_cm3": 3.94, "hydrostatic_bulk_modulus_GPa": 61.6, "bulk_modulus_bounds_GPa": [61.6, 63.4], "shear_modulus_bounds_GPa": [34.4, 36.5], "universal_anisotropy_index": 0.32, "bulk_over_shear_modulus": 1.76, "young_moduli_along_x_y_z_GPa": [92.9, 107, 111], "linear_compressibilities_along_x_y_z_per_TPa": [7.32, 4.62, 4.31], "longitudinal_sound_speed_km_per_s": 5.28, "transverse_sound_speed_km_per_s": 3.0, "mean_sound_speed_km_per_s": 3.34, "debye_temperature_K": 411, "minimum_lattice_thermal_conductivity_W_per_m_K": 1.1}, "measured": ["Measured on SrSO3 (orthorhombic): density 3.9 g/cm³."], "structure": {"cell": {"a": 12.094, "b": 5.272, "c": 4.437}, "sites": [["Sr", "4c", 0.1388, 0.25, 0.0525], ["S", "4c", 0.4143, 0.25, 0.0083], ["O", "4c", 0.4377, 0.25, 0.6676], ["O", "8d", 0.1621, 0.5212, 0.5554]], "relaxed_in": "r²SCAN", "starting_structure": "a guess, made by putting other elements into another crystal's structure, and relaxing or resizing it with learned potentials"}, "ground_state": {"method": "r²SCAN", "program": "our DFT code", "energy_above_hull_meV_per_atom": 71, "magnetic_order": "none"}, "notes_on_the_results": {"notes": ["The remaining notes are on the crystal's structure and ground state.", "Only estimates put some other structures of this formula higher, so one may still be lower. They rest partly on a stored DFT result in ABINIT's r²SCAN, shifted by a fit to the scale of our DFT code's r²SCAN, and partly on a structure that a learned potential relaxed, and DFT didn't."]}, "run_times": {"this_property": ["Our DFT code, r²SCAN relaxation in a fixed cell for the elastic constants, 7 runs (20 atoms, 72 k-points): from 11 s to 33 s (both of those: 7 steps) on 16 vCPUs, summing to 2.3 min."]}}